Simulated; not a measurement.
{"series": "Adsorption of the compounds MCp2 on Si(100)-(2×1), with one H on each dimer atom", "what_changes": "the central atom M", "about": "These values are gathered from the members' own records, and the series may have further members that aren't given here. A pair of members is compared in the methods that have both. The methods disagree on it if two put it in opposite orders, each by more than any stated margin, and it's otherwise too close to tell if one is within that margin. Signs are counted likewise. A percentage is null where the mean size is within the margin. Agreement between methods doesn't show that they're right.", "quantities": [{"quantity": "adsorption energy, in eV", "methods_and_checks": ["Plane-wave PAW DFT, with one adsorbate in a periodic slab's cell. A learned potential proposed the poses, r²SCAN+rVV10 relaxed the best, and the other functionals took its lowest structure, which they relaxed again on metals and left as it was elsewhere, so another form may be lower in them. Each value is for the lowest structure found in which the adsorbate stays whole, counted from the clean slab and the free adsorbate, and is negative for binding. A member that reacted in every start, or in effect in its lowest structure, is missing. Reactions weren't searched for and no barrier was calculated, so a member with no remark on a lower product may be only metastable too. Members can also differ in their cell, as each one's coverage shows, and unlike surfaces in their slab's thickness and in how fully they're ended."], "members": [{"member": "MgCp2", "note": "0.8 per nm²; no bond to the surface; its class is unchecked against measurements", "r²SCAN+rVV10": -0.48, "rev-vdW-DF2": -0.47, "RPBE-D3": -0.46, "HSE06-D3": -0.62, "ωB97M-V": -0.6}, {"member": "CoCp2", "note": "0.8 per nm²; no bond to the surface; its class is unchecked against measurements; its own record has a doubt", "r²SCAN+rVV10": -0.51, "rev-vdW-DF2": -0.55, "RPBE-D3": -0.51, "HSE06-D3": -0.59}, {"member": "NiCp2", "note": "0.8 per nm²; no bond to the surface; the search also met a lower product of a reaction, at -0.82 eV in r²SCAN+rVV10; its class is unchecked against measurements", "r²SCAN+rVV10": -0.49, "rev-vdW-DF2": -0.48, "RPBE-D3": -0.46, "HSE06-D3": -0.6, "ωB97M-V": -0.6}, {"member": "RuCp2", "note": "0.8 per nm²; no bond to the surface; its class is unchecked against measurements", "r²SCAN+rVV10": -0.53, "rev-vdW-DF2": -0.51, "RPBE-D3": -0.5, "HSE06-D3": -0.65, "ωB97M-V": -0.64}], "agreement": {"margin": 0.05, "all methods": {"on_each_member's_sign": {"agree": 4, "disagree": 0}, "on_each_pair's_order": {"agree": 0, "disagree": 0, "too_close_to_tell": 6}}, "rev-vdW-DF2 against r²SCAN+rVV10": {"on_each_member's_sign": {"agree": 4, "disagree": 0}, "on_each_pair's_order": {"agree": 0, "disagree": 0, "too_close_to_tell": 6}, "mean_difference": 0.0, "mean_absolute_difference_as_percent_of_the_mean_size": 4.0, "mean_absolute_difference_in_changes_between_members_as_percent_of_their_mean_size": null}, "RPBE-D3 against r²SCAN+rVV10": {"on_each_member's_sign": {"agree": 4, "disagree": 0}, "on_each_pair's_order": {"agree": 0, "disagree": 0, "too_close_to_tell": 6}, "mean_difference": 0.02, "mean_absolute_difference_as_percent_of_the_mean_size": 4.0, "mean_absolute_difference_in_changes_between_members_as_percent_of_their_mean_size": null}, "HSE06-D3 against r²SCAN+rVV10": {"on_each_member's_sign": {"agree": 4, "disagree": 0}, "on_each_pair's_order": {"agree": 0, "disagree": 0, "too_close_to_tell": 6}, "mean_difference": -0.112, "mean_absolute_difference_as_percent_of_the_mean_size": 22.4, "mean_absolute_difference_in_changes_between_members_as_percent_of_their_mean_size": null}, "ωB97M-V against r²SCAN+rVV10": {"on_each_member's_sign": {"agree": 3, "disagree": 0}, "on_each_pair's_order": {"agree": 0, "disagree": 0, "too_close_to_tell": 3}, "mean_difference": -0.113, "mean_absolute_difference_as_percent_of_the_mean_size": 22.7, "mean_absolute_difference_in_changes_between_members_as_percent_of_their_mean_size": null}}}]}